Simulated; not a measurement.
{"formula": "Y4Pt9Al24", "space_group": "P-1", "property": "plasma frequency and Fermi velocity", "method": {"name": "r²SCAN", "program": "The DFT code and BoltzTraP2 26.3.1", "known_error": "In our tests on 28 metals, its plasma frequencies missed the measured ones by 13% in the median and were mostly too high, most of all in the magnets Fe and FeSn, at 1.7 and 2.6 times the measured."}, "notes": ["BoltzTraP2 interpolated the bands from 1460 irreducible k-points. The sums over the Fermi surface are at 300 K, without spin–orbit coupling. The plasma frequency is Drude's, unscreened. All electrons are taken to have one mean free path λ, which isn't calculated. Correlations that make electrons heavier are left out."], "structure": {"cell": {"a": 7.491, "b": 7.492, "c": 13.116, "alpha": 79.08, "beta": 84.55, "gamma": 60.12}, "sites": [["Y", "2i", 0.0014, 0.7322, 0.8079], ["Y", "2i", 0.332, 0.0623, 0.8079], ["Pt", "1a", 0, 0, 0], ["Pt", "2i", 0.0079, 0.1126, 0.6384], ["Pt", "2i", 0.3254, 0.4542, 0.6374], ["Pt", "2i", 0.3284, 0.3284, -0.0001], ["Pt", "2i", 0.3332, 0.2048, 0.3615], ["Al", "2i", -0.0006, 0.8141, 0.5588], ["Al", "2i", 0.0001, 0.6482, 0.0547], ["Al", "2i", 0.0068, 0.5558, 0.3303], ["Al", "2i", 0.1313, 0.8073, 0.1848], ["Al", "2i", 0.3334, 0.1469, 0.5588], ["Al", "2i", 0.3325, 0.5207, 0.4392], ["Al", "2i", 0.3331, 0.6819, 0.9548], ["Al", "2i", 0.3344, 0.8821, 0.3304], ["Al", "2i", 0.3336, 0.9817, 0.0547], ["Al", "2i", 0.336, 0.3986, 0.1834], ["Al", "2i", 0.3404, 0.7699, 0.6682], ["Al", "2i", 0.4591, 0.3971, 0.8162]], "relaxed_in": "r²SCAN", "starting_structure": "a guess, made by putting other elements into another crystal's structure, and relaxing or resizing it with learned potentials"}, "values": {"plasma_frequency_eV": 3.26, "rms_fermi_velocity_1e5_m_per_s": 6.16, "resistivity_times_mean_free_path_1e-16_ohm_m2": 30.2, "lowest_plasma_frequency_eV": 2.02, "highest_plasma_frequency_eV": 3.78, "resistivity_times_mean_free_path_along_best_axis_1e-16_ohm_m2": 23.4, "resistivity_times_mean_free_path_along_worst_axis_1e-16_ohm_m2": 68.7}, "ground_state": {"method": "r²SCAN", "program": "dft", "energy_above_hull_meV_per_atom": 0, "magnetic_order": "none"}, "notes_on_the_results": {"notes": ["The plasma frequency is 3.78 eV at 20° from a, 3.69 at 10° from [1−10] and 2.02 normal to the ab plane, with a root mean square of 3.26. On their own k-mesh, these sums have 0.18 states per eV and atom at the Fermi level.", "The resistivity times λ is 23.4 × 10⁻¹⁶ Ω m² at 14° from a, 23.8 at 16° from the normal to the ac plane and 68.7 normal to the ab plane, with a harmonic mean of 30.2."]}, "run_times": {"this_property": ["r²SCAN single point with band energies, 8 runs (37 atoms, 108 k-points): from 94 s (bands at 203 k-points) to 3.1 min (bands at 730 k-points) on 16 vCPUs (Intel Xeon), summing to 18 min.", "BoltzTraP2, band interpolation and Boltzmann transport, 4 runs (37 atoms, 8 bands): from 3 s (74 irreducible k-points) to 8 s (1,460 irreducible k-points) on 4 vCPUs (AMD EPYC), summing to 17 s.", "Together these used 4.8 vCPU-hours."]}}